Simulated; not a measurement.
{"formula": "Cs2Ti6O13", "space_group": "C2/m", "property": "band gap", "method": {"name": "HSE06, without phonons or spin–orbit coupling, but for the values that name the coupling", "program": "dft"}, "notes": ["Coordinates of k are in the reciprocal axes of the conventional cell."], "values": {"band_gap_eV": 4.16, "gap_type": "indirect", "valence_top_at": "zone-boundary point k = (0.5, 0.5, −0.5)", "conduction_bottom_at": "Γ", "least_direct_gap_eV": 4.39, "least_direct_gap_at": "zone-boundary point k = (0.5, 0.5, −0.5)", "band_gap_with_spin_orbit_eV": 4.15}, "structure": {"cell": {"a": 16.5, "b": 3.837, "c": 9.125, "beta": 101.89}, "sites": [["Cs", "4i", 0.4577, 0, 0.266], ["Ti", "4i", 0.1142, 0, 0.092], ["Ti", "4i", 0.1786, 0, 0.4363], ["Ti", "4i", 0.2362, 0, 0.7851], ["O", "2a", 0, 0, 0], ["O", "4i", 0.0883, 0, 0.2854], ["O", "4i", 0.1455, 0, 0.6129], ["O", "4i", 0.1723, 0, 0.9168], ["O", "4i", 0.2373, 0, 0.2354], ["O", "4i", 0.2963, 0, 0.5722], ["O", "4i", 0.3589, 0, 0.8956]], "relaxed_in": "r²SCAN", "starting_structure": "a guess, made by putting other elements into another crystal's structure, and relaxing or resizing it with learned potentials"}, "ground_state": {"method": "r²SCAN", "program": "dft", "energy_above_hull_meV_per_atom": 3, "band_gap_eV": 2.98, "magnetic_order": "none"}, "notes_on_the_results": {"notes": ["The gap with spin–orbit coupling is HSE06's, less the 0.01 eV that the coupling takes from the gap in r²SCAN on this structure."], "on_the_method": {"known_error": "In our tests on 35 oxides of early transition metals to which it gave over 4 eV, HSE06's gap was always wider than the measured one, mostly an edge of absorption, by 1.0 eV on average."}}, "run_times": {"this_property": ["HSE06 single point with band energies (21 atoms, 36 k-points, bands at 4 k-points): 38 s on 16 vCPUs (Intel Xeon).", "r²SCAN+SOC single point with band energies (21 atoms, 36 k-points, with a search for the band edges over many further k-points): 21 s on 16 vCPUs (Intel Xeon).", "Together these used 16 vCPU-minutes.", "Of these, the runs added for a study of the band edges with spin–orbit coupling (methods run: r²SCAN+SOC) used 5.6 vCPU-minutes.", "A calculation may also rest on runs that weren't added for it."]}}